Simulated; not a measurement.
{"title": "Y dissolved in Ta₄N₅", "series": ["Guests in Ta₄N₅, between the sites", "Guests in Ta₄N₅, on the Ta site", "Y in conducting nitrides, between the sites", "Y in conducting nitrides, on a metal's site"], "method": "Plane-wave PAW DFT in our DFT code, in a neutral periodic cell of the ideal crystal, of fixed size, at 0 K, with no zero-point energy or spin–orbit coupling. The learned potential PET-MAD-S 1.6 proposed starting structures, and gives none of the values. r²SCAN relaxed them with quicker settings: a 2×2×2 k-mesh, a smearing of 0.2 eV, coarser grids, larger cores for a host's late metals, and plane waves that fade out around 390 eV. r²SCAN's energies are single points at those structures, on a 5×5×5 mesh (interpolated from a coarser one) with that cutoff at 510 eV and a search for lower electronic and magnetic states, and are extrapolated from a smearing of 0.1 eV to none. PBEsol, RPBE and optB86b-vdW gave single points on the coarse mesh, with spin only where r²SCAN has moments and with those structures stretched to each one's own lattice, and take r²SCAN's correction for the mesh. Tantalum has 13 valence electrons.", "definitions": "A solution energy is that of putting one guest atom in the crystal, and is positive where that costs energy. The guest comes from hexagonal close-packed Y. A removed host atom goes to a reservoir at either of two limits. Each is where the host meets that pure element (body-centred cubic Ta; N₂ gas) or, if that comes first, where the other element's vacancies cost nothing. Each method has its own limits, which are named as in r²SCAN. These are outer bounds, which ignore antisites, the host's other compounds and any that the guest would form. A relaxation volume is by how much the defect would swell the crystal at a fixed shape (which the bulk modulus also assumes), from the cell's pressure. The strain energy is roughly what that swelling would take off the solution energy, and hasn't been taken off. A route's highest saddle includes the making of any vacancy, and so is its activation energy in equilibrium, along its easiest direction. Routes and sites that aren't listed aren't compared, and may be lower.", "known_errors": "These solution energies haven't been checked against measurements. Interstitials' barriers in compounds haven't been checked against measurements. In tests, a final mesh 1.6 times as dense moved 9 solution energies by 0.03 eV on average (0.9% of their size, and 0.06 eV at most). Cells of twice the size moved 15 solution energies by 0.05 eV on average (1.4% of their size, and 0.19 eV at most). VASP in our DFT code's place moved 9 solution energies by 0.01 eV on average (0.3% of their size, and 0.03 eV at most).", "doubts": ["Some of these results are doubtful; see the notes after them."], "host": {"name": "Ta₄N₅", "structure": "rock salt with ordered vacancies on a fifth of the metal sites", "space_group": "I4/m (87)", "r²SCAN lattice constants, Å": [6.864, 6.864, 4.267], "r²SCAN bulk modulus, GPa": 311, "supercell": "135 sites, at least 12.6 Å from their images", "formation energy, eV per atom": {"r²SCAN": -1.26, "PBEsol": -1.26, "RPBE": -0.89, "optB86b-vdW": -1.26}, "r²SCAN mean Bader charges, e": {"Ta": 2.19, "N": -1.75}, "r²SCAN chemical potentials, in eV from the pure elements'": {"Ta-rich": {"Ta": 0.0, "N": -2.27}, "N-rich (where Ta vacancies cost nothing)": {"Ta": -1.96, "N": -0.7}}}, "sites": {"on the Ta site": {"solution energy, eV": {"against pure Ta": {"r²SCAN": -0.51, "PBEsol": -0.06, "RPBE": -0.33, "optB86b-vdW": -0.29}, "Ta-rich": {"r²SCAN": -0.51, "PBEsol": -0.06, "RPBE": -0.33, "optB86b-vdW": -0.29}, "N-rich (where Ta vacancies cost nothing)": {"r²SCAN": -2.47, "PBEsol": -2.89, "RPBE": -2.1, "optB86b-vdW": -2.85}}, "agreement": "r²SCAN, PBEsol, RPBE and optB86b-vdW put its value against pure Ta from -0.51 to -0.06 eV, a spread of 88% of r²SCAN's value.", "in r²SCAN": {"guest's nearest atoms' distances, Å": {"N": [2.22, 2.24, 2.24, 2.25, 2.27, 2.32]}, "guest's Bader charge, e": 1.86, "guest's Bader volume, Å³": 11.0, "guest's moment, μB": 0.0, "relaxation volume, Å³": 8.2, "those distances in the perfect crystal, Å": {"N": [2.07, 2.14, 2.14, 2.17, 2.2, 2.21]}, "guest's distance from the site, Å": 0.1, "largest move of a host atom, Å": 0.17, "strain energy of the fixed cell, eV": 0.04, "atoms around the guest (x y z from it, Å)": "N 0.75 2.09 0.00; N 0.10 -0.14 -2.23; N 0.10 -0.14 2.23; N -2.10 0.81 0.00; N -0.55 -2.20 0.00; N 2.19 -0.77 0.00; Ta 2.66 1.41 0.00; Ta -2.00 0.55 2.19; Ta -2.00 0.55 -2.19; Ta -1.14 2.81 0.00; Ta -0.73 -2.15 -2.20; Ta -0.73 -2.15 2.20; Ta 2.27 -0.69 2.09; Ta 2.27 -0.69 -2.09; Ta 1.51 -2.88 0.00"}}, "added, as an interstitial": {"solution energy, eV": {"r²SCAN": 0.09, "PBEsol": -0.29, "RPBE": 0.36, "optB86b-vdW": -0.3}, "agreement": "r²SCAN, PBEsol, RPBE and optB86b-vdW put it from -0.30 to 0.36 eV, a spread of 733% of r²SCAN's value, and differ on its sign.", "in r²SCAN": {"form": "The guest lies off the sites, 2.13 Å from the nearest.", "guest's nearest atoms' distances, Å": {"N": [2.27, 2.27, 2.27, 2.27, 2.32, 2.32]}, "guest's Bader charge, e": 1.7, "guest's Bader volume, Å³": 11.0, "guest's moment, μB": 0.0, "relaxation volume, Å³": 12.5, "atoms around the guest (x y z from it, Å)": "N 0.66 2.17 0.00; N -2.17 0.66 0.00; N 2.17 -0.66 0.00; N -0.66 -2.17 0.00; N 0.00 0.00 -2.32; N 0.00 0.00 2.32; Ta -1.97 0.77 2.23; Ta 0.76 1.97 -2.23; Ta -0.77 -1.97 -2.23; Ta 1.97 -0.76 2.23; Ta 0.76 1.97 2.23; Ta 1.97 -0.77 -2.23; Ta -0.77 -1.97 2.23; Ta -1.97 0.77 -2.23; Ta 2.82 1.55 0.00; Ta -1.55 2.82 0.00; Ta 1.55 -2.82 0.00; Ta -2.82 -1.55 0.00", "strain energy of the fixed cell, eV": 0.1}}}, "compared": {"Ta-rich": {"lowest of these sites": {"r²SCAN": "Ta site", "PBEsol": "interstitial", "RPBE": "Ta site", "optB86b-vdW": "interstitial"}, "each route's highest saddle over the guest on its lowest site, eV": {"as an interstitial": {"r²SCAN": 5.34, "PBEsol": 5.46, "RPBE": 5.33, "optB86b-vdW": 5.16}}}, "N-rich (where Ta vacancies cost nothing)": {"lowest of these sites": {"r²SCAN": "Ta site", "PBEsol": "Ta site", "RPBE": "Ta site", "optB86b-vdW": "Ta site"}, "each route's highest saddle over the guest on its lowest site, eV": {"as an interstitial": {"r²SCAN": 7.3, "PBEsol": 8.06, "RPBE": 7.1, "optB86b-vdW": 7.71}}}}, "notes_on_the_results": {"doubts": ["The route as an interstitial has doubts, which its own record lists."]}, "run_times": ["r²SCAN relaxation of the perfect supercell, in our DFT code (135 atoms): 188 s on 16 vCPUs (AMD EPYC).", "r²SCAN single points at the full cutoff, on the fine mesh with a search for lower electronic states, and on the coarse mesh, in our DFT code (135 atoms): 647 s on 16 vCPUs (AMD EPYC).", "single points in PBEsol, RPBE, optB86b-vdW, in our DFT code (135 atoms): 196 s on 8 vCPUs (AMD EPYC).", "relaxations of a reference crystal or molecule in each functional, in our DFT code, 8 runs (1 to 9 atoms): 5 to 170 s each on 8 vCPUs (AMD EPYC).", "a search for single sites' forms with the learned potential PET-MAD-S 1.6, which only proposes structures (135 atoms): 95 s on 4 vCPUs (AMD EPYC).", "r²SCAN relaxations of one site, in our DFT code (135 atoms): 208 s on 8 vCPUs (AMD EPYC 9755).", "r²SCAN single points at the full cutoff, on the fine mesh with a search for lower electronic states, and on the coarse mesh, in our DFT code, 6 runs (135 to 136 atoms): 34 to 73 s each on one H100.", "single points in PBEsol, RPBE, optB86b-vdW, in our DFT code, 2 runs (135 to 136 atoms): 12 to 29 s each on one H100.", "a search for forms and paths with the learned potential PET-MAD-S 1.6, which only proposes structures, 2 runs (136 atoms): 2,295 to 3,582 s each on 8 vCPUs (Intel Xeon).", "a stretch of the search for the lowest path, which is many r²SCAN relaxations and elastic bands, in our DFT code, 3 runs (136 atoms): 238 to 411 s each on one H100.", "a search for forms and paths with the learned potential PET-OMat-S 1.0, which only proposes structures (136 atoms): 1,504 s on 8 vCPUs (Intel Xeon)."]}